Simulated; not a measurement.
{"film": "amorphous In–Ga–Zn oxide (In:Ga:Zn = 2:3:1)", "defect": "an oxygen vacancy", "series": "Oxygen vacancies in amorphous In–Ga–Zn oxide (In:Ga:Zn = 2:3:1), from site to site", "method": "Plane-wave PAW DFT in our DFT code, at the one k-point (¼, ¼, ¼) and at the film's own fixed lattice. r²SCAN found the structures, with the middle of a smooth cutoff at 330 eV in the searches and then at 540 eV. HSE06, DD-PBE0 and HISS are single points at those structures, at 510 eV. DD-PBE0 has 1/ε∞ = 0.282 of exact exchange, by the film's calculated ε∞, and HISS is a double range-separated hybrid. An even number of electrons was relaxed without spin, and then tested for a lower magnetic state in r²SCAN, but in the hybrids only at saddles with a narrow gap. \"HSE06, relaxed\" is no single point, but has each structure converged again in HSE06. At each charge DFT relaxed starting structures about the site, and for a full shell that stayed there a learned potential proposed more. The lowest form at the site was taken, which needn't be the lowest in the cell. Where hops were searched, it then settled, step by step, into any lower minimum that it reaches with its electrons kept, either over less than 0.2 eV or, if that minimum is no hop away, by a way no higher than its lowest hop. Values are for the settled form unless they say otherwise. A vacancy lies at that O site of the perfect film which is left over when all O are matched to those by the least movement, so it can move while trapped electrons stay on some of the same metals. An ionised one often settles at another site, and its main level then includes that move. Annealing, which wasn't done, would let an ionised one find lower sites and the glass close up further about it, and so raise its levels. A hop moves an O or H by over 1.5 Å to another site, or changes what an H is bonded to. It keeps any trapped electrons at every minimum and saddle on its way, and in r²SCAN has a barrier back of at least 0.15 eV. Its barrier is r²SCAN's highest saddle over the start, with no zero-point energy or correction for images. Where it has several, those within 0.1 eV of that one were tested too, and some lower ones, as where its prefactor is large. Its rate adds the waiting time over any of them that lengthens the wait by a quarter or more in some method. An untested one may still be the slowest. A rate is along that one way, and counts no time in any minimum but the start. A hop's end may fall further. A single hop may be undone, so these aren't the activation energies of diffusion. Climbing-image nudged elastic bands (NEBs) ran towards the likeliest neighbouring minima. A saddle was sought at each hump, and any that converged was relaxed down both sides, until saddles, or NEBs with no hump, joined the two ends, or a few rounds had run. The lowest hops found are given, with each sort of end in turn. Rates are from harmonic transition-state theory with quantum modes and no thermal expansion, times Skodje and Truhlar's tunnelling factor for a parabolic barrier. A prefactor is one saddle's rate divided by exp(−barrier/kT), so it includes the zero-point energy, which the barrier leaves out. Every method's rate has r²SCAN's prefactor, in which any other mode within 15 cm⁻¹ of zero counts as 15. The modes are the whole cell's, at the lower cutoff. Structures and charges are r²SCAN's. In, Ga and Zn count as bonded to O within 2.65, 2.35 and 2.5 Å, and to H within 2.45, 2.2 and 2.25. A bond to O is broken or made if it passes that by 0.15 Å on both sides. Coordinates are in Å from the O, the vacant site, the H or the middle of two H.", "film's_making": "The film is modelled by 8 cubic, periodic and stoichiometric cells of 174 atoms, with no surface and no hydrogen of their own. A learned potential cooled each from a melt, at 10 K/ps from 1,900 to 700 K, at no pressure. r²SCAN relaxed the cells to zero pressure, though a cube keeps a shear stress of about 1 GPa, and aged them: it put a vacancy (neutral, and +2) or a proton at each O, or a hydride beside each metal atom, relaxed, undid that and relaxed again, and kept any form that was over 0.04 eV lower with no O–O or metal–metal bond. A wider search can still find lower ones. A sputtered or ALD film isn't made so, and its structure may differ.", "known_errors": "At 34 sites r²SCAN's search was repeated with twice the effort and another seed. Of their 50 lowest barriers, 37 stayed within 0.05 eV. The rest moved by a median of 24%, and three several-fold, mostly as the defect began in another form. At the full cutoff and with opposite finite differences, 12 hops' r²SCAN prefactors moved by 0.08 of a decade (root mean square; 20%), but the harmonic approximation itself wasn't tested. Converged again in cells eight times as large, in r²SCAN at the lower cutoff, 61 barriers moved by 0.10 eV (root mean square; 12% of their mean), and most where the defect rearranges the film widely. Nine more had saddles whose filled level lay over r²SCAN's conduction edge or within 0.3 eV of it, and at least four of those ionised. Even with their electrons kept at the defect, the nine fell by 25% on average (17% in HSE06 at those structures), and two by over 75%. At the same structures, 31 r²SCAN barriers differed in VASP by 0.05 eV (root mean square; 6%). Against the RPA at the same structures, 36 barriers of defects with H were on average 12% lower in r²SCAN, and 7 to 8% in HSE06 and DD-PBE0, while HISS's scattered by 12%. For 24 of bare vacancies, the root mean square difference was 5% in HSE06 and DD-PBE0, 10% in r²SCAN and 14% in HISS. ", "lab_check": "We found no measured barrier or rate that is known to be this defect's, so these values are unchecked. Models of films' anneals and transistors' drift that were built on like calculations have missed their tests against measurements.", "cell": {"atoms": "In24 Ga36 Zn12 O102", "side_Å": 12.98, "film's_density_g/cm³": 5.81}, "site": "cell 2, site 132 (InGaZn), an O that was chosen at random, apart from its cell's others", "charges": [{"charge": "+2", "start": {"vacant_O_site_in_the_perfect_film": {"its_metals_(and_how_many_O_each_has)": "Ga at 1.89 Å (4 O), Zn at 1.98 Å (4 O), In at 2.08 Å (5 O)", "Bader_charge_e": -1.29, "electron's_potential_energy_over_the_mean_at_O_eV": -0.03}}, "search": "12 relaxations at neighbouring places, 23 NEBs and 26 saddles", "hops": [{"hop": "the vacancy moves", "saddles_on_the_way": 1, "film's_change": {"furthest_move": "O by 2.96 Å", "move_over_0.5_Å": "5 O, 2 Ga, 1 Zn and 1 In", "bonds_broken": "4 In–O and 4 Ga–O", "bonds_made": "3 In–O, 3 Ga–O and 1 Zn–O"}, "saddle": {"its_unstable_mode_moves_most": "O", "moving_O's_metals": "Zn at 1.92 Å (4 O), In at 2.24 Å (6 O), In at 2.46 Å (6 O)", "atoms_within_3.5_Å_of_the_moving_O_xyz": "O 0.00 0.00 0.00; Zn -0.99 -1.34 0.97; In 1.80 1.02 0.87; In -2.23 0.68 -0.78; Ga 0.65 1.80 -2.11; O -0.76 -0.39 2.75; O -1.07 1.25 -2.38; O 1.32 2.53 -0.59; Ga -1.01 1.39 2.43; O -2.83 -0.56 0.79; O -1.84 2.20 0.88; O 3.13 -0.30 -0.14; O 0.59 2.35 2.14; Ga 2.68 -0.57 -1.87", "imaginary_wavenumber_cm⁻¹": 50}, "end": {"metals_about_the_emptied_site": "Ga3"}, "end_over_the_start_eV": {"r²SCAN": -1.47, "HSE06": -1.68, "DD-PBE0": -1.69, "HISS": -1.8, "HSE06, relaxed": -1.7}, "barrier_eV": {"r²SCAN": 0.45, "HSE06": 0.48, "DD-PBE0": 0.51, "HISS": 0.6, "HSE06, relaxed": 0.48}, "barrier's_range_across_methods": {"eV": 0.15, "percent_of_their_mean": 30}, "zero-point_change_eV": -0.04, "rates": {"100 °C": {"prefactor_THz": 30.0, "log10_of_the_rate_per_second": {"r²SCAN": 7.4, "HSE06": 7.0, "DD-PBE0": 6.6, "HISS": 5.4, "HSE06, relaxed": 7.0}, "range_in_decades": 2.0}, "250 °C": {"prefactor_THz": 26.0, "log10_of_the_rate_per_second": {"r²SCAN": 9.1, "HSE06": 8.8, "DD-PBE0": 8.5, "HISS": 7.6, "HSE06, relaxed": 8.8}, "range_in_decades": 1.5}, "400 °C": {"prefactor_THz": 24.0, "log10_of_the_rate_per_second": {"r²SCAN": 10.0, "HSE06": 9.8, "DD-PBE0": 9.6, "HISS": 8.9, "HSE06, relaxed": 9.8}, "range_in_decades": 1.1}}}, {"hop": "the vacancy moves", "saddles_on_the_way": 2, "at_the_highest": "a rearrangement on the way", "film's_change": {"furthest_move": "O by 3.61 Å", "move_over_0.5_Å": "9 O, 3 Ga, 2 Zn and 2 In", "bonds_broken": "4 In–O, 2 Ga–O and 2 Zn–O", "bonds_made": "2 In–O, 4 Ga–O and 2 Zn–O"}, "saddle": {"its_unstable_mode_moves_most": "Ga", "moving_O's_metals": "Ga at 1.99 Å (4 O), In at 2.10 Å (5 O), In at 2.19 Å (6 O)", "atoms_within_3.5_Å_of_the_moving_O_xyz": "O 0.00 0.00 0.00; Ga 1.64 1.11 0.21; In -1.61 -0.16 1.33; In -0.40 1.07 -1.88; O 1.03 2.32 -0.97; Ga 2.13 -1.64 0.39; O 2.80 -0.19 -0.47; O 1.69 1.25 1.97; O 1.35 -0.02 -2.80; O -2.42 0.50 -1.97; O 1.70 -1.73 2.08; O -2.85 -1.53 0.20", "imaginary_wavenumber_cm⁻¹": 68}, "end": {"metals_about_the_emptied_site": "InGa"}, "end_over_the_start_eV": {"r²SCAN": -0.73, "HSE06": -0.86, "DD-PBE0": -0.84, "HISS": -0.8, "HSE06, relaxed": -0.86}, "barrier_eV": {"r²SCAN": 1.02, "HSE06": 0.85, "DD-PBE0": 0.87, "HISS": 0.91, "HSE06, relaxed": 0.85}, "barrier's_range_across_methods": {"eV": 0.17, "percent_of_their_mean": 19}, "zero-point_change_eV": 0.01, "rates": {"100 °C": {"prefactor_THz": 5.9, "log10_of_the_rate_per_second": {"r²SCAN": -1.0, "HSE06": 1.3, "DD-PBE0": 1.1, "HISS": 0.4, "HSE06, relaxed": 1.3}, "range_in_decades": 2.3}, "250 °C": {"prefactor_THz": 6.7, "log10_of_the_rate_per_second": {"r²SCAN": 3.0, "HSE06": 4.6, "DD-PBE0": 4.5, "HISS": 4.0, "HSE06, relaxed": 4.6}, "range_in_decades": 1.7}, "400 °C": {"prefactor_THz": 7.0, "log10_of_the_rate_per_second": {"r²SCAN": 5.2, "HSE06": 6.5, "DD-PBE0": 6.4, "HISS": 6.0, "HSE06, relaxed": 6.5}, "range_in_decades": 1.3}}}, {"hop": "the vacancy moves", "saddles_on_the_way": 1, "film's_change": {"furthest_move": "O by 2.76 Å", "move_over_0.5_Å": "5 O, 2 Ga, 1 Zn and 1 In", "bonds_broken": "3 In–O, 2 Ga–O and 1 Zn–O", "bonds_made": "2 In–O, 3 Ga–O and 1 Zn–O"}, "saddle": {"its_unstable_mode_moves_most": "Ga", "moving_O's_metals": "Ga at 1.78 Å (5 O), In at 2.08 Å (6 O), In at 2.10 Å (6 O)", "atoms_within_3.5_Å_of_the_moving_O_xyz": "O 0.00 0.00 0.00; Ga -0.13 -0.30 -1.75; In -1.49 1.13 0.90; In 0.66 -1.44 1.38; Ga 2.41 1.08 -0.18; O 2.32 0.04 1.35; O 1.47 1.23 -1.89; O -0.66 -0.10 2.61; O -0.56 2.72 -0.16; O -1.58 -1.92 -1.48; O -1.05 0.82 -2.81; O 0.91 -1.57 -2.53; O 1.05 -2.96 0.03; Ga 0.09 -2.93 -1.48; O -3.06 -0.43 1.22; O -1.14 -2.61 1.84", "imaginary_wavenumber_cm⁻¹": 54}, "end": {"metals_about_the_emptied_site": "In2Ga"}, "end_over_the_start_eV": {"r²SCAN": -0.14, "HSE06": -0.25, "DD-PBE0": -0.22, "HISS": -0.16}, "barrier_eV": {"r²SCAN": 1.28, "HSE06": 1.23, "DD-PBE0": 1.27, "HISS": 1.37, "HSE06, relaxed": 1.23}, "barrier's_range_across_methods": {"eV": 0.14, "percent_of_their_mean": 11}, "zero-point_change_eV": -0.02, "rates": {"100 °C": {"prefactor_THz": 3.1, "log10_of_the_rate_per_second": {"r²SCAN": -4.7, "HSE06": -4.2, "DD-PBE0": -4.7, "HISS": -6.0, "HSE06, relaxed": -4.2}, "range_in_decades": 1.8}, "250 °C": {"prefactor_THz": 2.9, "log10_of_the_rate_per_second": {"r²SCAN": 0.2, "HSE06": 0.6, "DD-PBE0": 0.2, "HISS": -0.7, "HSE06, relaxed": 0.6}, "range_in_decades": 1.3}, "400 °C": {"prefactor_THz": 2.8, "log10_of_the_rate_per_second": {"r²SCAN": 2.9, "HSE06": 3.2, "DD-PBE0": 2.9, "HISS": 2.2, "HSE06, relaxed": 3.2}, "range_in_decades": 1.0}}, "notes": ["At the end, relaxing in HSE06 led to another structure, with a move of 0.5 Å, so that has no value."]}]}, {"charge": "0", "start": {"vacant_O_site_in_the_perfect_film": {"its_metals_(and_how_many_O_each_has)": "Ga at 1.89 Å (4 O), Zn at 1.98 Å (4 O), In at 2.08 Å (5 O)", "Bader_charge_e": -1.29, "electron's_potential_energy_over_the_mean_at_O_eV": -0.03}, "trapped_electrons": {"of_the_highest_filled_level": "In with 4 O has 23% (and gains 0.66 e), Ga with 3 O has 17% (and gains 0.50 e)", "closest_of_those_metals": "In–Ga at 2.69 Å, against 3.46 in the perfect film"}}, "search": "13 relaxations at neighbouring places, 14 NEBs and 15 saddles", "ionising": "It can give electrons to the conduction band. In r²SCAN the lowest such way found has its top 0.68 eV over the start. That is only an upper bound, and has no rate, since the band lies well over its true edge at this k-point. That way is lower than any hop that was found at this charge, so in r²SCAN it would probably ionise first.", "hops": [{"hop": "the vacancy moves", "saddles_on_the_way": 2, "at_the_highest": "a rearrangement on the way", "film's_change": {"furthest_move": "O by 2.74 Å", "move_over_0.5_Å": "3 O and 2 Ga", "bonds_broken": "1 In–O, 2 Ga–O and 1 Zn–O", "bonds_made": "2 In–O, 2 Ga–O and 1 Zn–O"}, "saddle": {"its_unstable_mode_moves_most": "O", "moving_O's_metals": "Ga at 1.84 Å (3 O), Ga at 1.94 Å (5 O), In at 2.44 Å (4 O), In at 2.45 Å (5 O)", "atoms_within_3.5_Å_of_the_moving_O_xyz": "O 0.00 0.00 0.00; Ga 0.58 1.44 0.98; Ga 0.02 -0.30 -1.92; In 2.35 -0.64 0.20; In -2.25 -0.94 0.24; O -1.08 -1.87 -1.34; O 1.36 1.15 -2.36; O 0.67 2.97 0.00; O -0.12 1.59 2.61; O -1.20 -2.66 1.26; O -1.37 0.35 -2.96; Ga -0.41 -3.24 -0.37; O 0.93 -1.49 -3.01", "imaginary_wavenumber_cm⁻¹": 273}, "end": {"trapped_electrons": {"of_the_highest_filled_level": "In with 3 O has 21% (and gains 0.69 e), Ga with 3 O has 15% (and gains 0.44 e)", "closest_of_those_metals": "In–Ga at 2.62 Å, against 3.22 in the perfect film"}, "metals_about_the_emptied_site": "InGa2"}, "end_over_the_start_eV": {"r²SCAN": -0.03, "HSE06": 0.03, "DD-PBE0": 0.04, "HISS": 0.06, "HSE06, relaxed": 0.03}, "barrier_eV": {"r²SCAN": 1.47, "HSE06": 1.72, "DD-PBE0": 1.87, "HISS": 2.17, "HSE06, relaxed": 1.72}, "barrier's_range_across_methods": {"eV": 0.7, "percent_of_their_mean": 39}, "zero-point_change_eV": -0.08, "rates": {"100 °C": {"prefactor_THz": 1900.0, "log10_of_the_rate_per_second": {"HSE06": -8.0, "DD-PBE0": -10.0, "HISS": -14.0, "HSE06, relaxed": -7.9}, "range_in_decades": 6.1}, "250 °C": {"prefactor_THz": 1500.0, "log10_of_the_rate_per_second": {"HSE06": -1.4, "DD-PBE0": -2.8, "HISS": -5.7, "HSE06, relaxed": -1.4}, "range_in_decades": 4.3}, "400 °C": {"prefactor_THz": 1400.0, "log10_of_the_rate_per_second": {"HSE06": 2.3, "DD-PBE0": 1.1, "HISS": -1.1, "HSE06, relaxed": 2.3}, "range_in_decades": 3.4}}, "notes": ["At the saddle, in r²SCAN, the highest filled level lies over the conduction edge or within 0.3 eV of it, so in a larger cell the band may take its electrons.", "At the saddle, in HISS, two electrons are unpaired, though the structure was found without spin.", "Its prefactor is unusually large, as the modes are much softer at the saddle. The harmonic rate may be too high, or another of its saddles may limit it."]}]}], "note_on_the_runs": "A run of rough relaxations has up to four, with the time of all and the steps of the longest.", "run_times": ["rough r²SCAN relaxations of a search, in our DFT code, 7 runs (173 atoms): 71 to 1,032 s each on 4 vCPUs (AMD EPYC, Intel Xeon).", "rough r²SCAN bands, with their saddles and descents, in our DFT code, 25 runs (173 atoms): 160 to 2,864 s each on 8 vCPUs (AMD EPYC, Intel Xeon).", "rough r²SCAN bands, with their saddles and descents, in our DFT code, 12 runs (173 atoms): 243 to 2,538 s each on 4 vCPUs (AMD EPYC, Intel Xeon).", "r²SCAN saddle search and single point, in our DFT code, 5 runs (173 atoms): 815 to 1,497 s each on 8 vCPUs (Intel Xeon).", "single points in HSE06, DD-PBE0, HISS, with the search for lower states, in our DFT code, 5 runs (173 atoms): 43 to 259 s each on one H100.", "HSE06 saddle search and single point, in our DFT code, 4 runs (173 atoms): 32 to 39 s each on one H100.", "r²SCAN relaxation and single point, in our DFT code, 4 runs (173 atoms): 807 to 1,052 s each on 8 vCPUs (Intel Xeon).", "HSE06 relaxation and single point, in our DFT code, 3 runs (173 atoms): 25 to 28 s each on one H100.", "the whole cell's rough r²SCAN force constants, by finite differences, in our DFT code, 6 runs (173 atoms): 13,048 to 27,616 s each on 4 vCPUs (AMD EPYC, Intel Xeon).", "single points in HSE06, DD-PBE0, HISS, with the search for lower states, in our DFT code, 3 runs (173 atoms): 1,902 to 2,491 s each on 16 vCPUs (Intel Xeon).", "HSE06 relaxation and single point, in our DFT code (173 atoms): 709 s on 16 vCPUs (AMD EPYC)."]}